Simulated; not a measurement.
{"series": "Adsorption of the compounds SiX4 on α-cristobalite SiO₂(101) with 4.9 F per nm²", "what_changes": "the ligands", "about": "These values are gathered from the members' own records, and the series may have further members that aren't given here. A pair of members is compared in the methods that have both. The methods disagree on it if two put it in opposite orders, each by more than any stated margin, and it's otherwise too close to tell if one is within that margin. Signs are counted likewise. A percentage is null where the mean size is within the margin. Agreement between methods doesn't show that they're right.", "quantities": [{"quantity": "adsorption energy, in eV", "methods_and_checks": ["Plane-wave PAW DFT, with one adsorbate in a periodic slab's cell. A learned potential proposed the poses, r²SCAN+rVV10 relaxed the best, and the other functionals took its lowest structure, which they relaxed again on metals and left as it was elsewhere, so another form may be lower in them. Each value is for the lowest structure found in which the adsorbate stays whole, counted from the clean slab and the free adsorbate, and is negative for binding. A member that reacted in every start, or in effect in its lowest structure, is missing. Reactions weren't searched for and no barrier was calculated, so a member with no remark on a lower product may be only metastable too. Members can also differ in their cell, as each one's coverage shows, and unlike surfaces in their slab's thickness and in how fully they're ended."], "members": [{"member": "SiH4", "note": "0.6 per nm²; no bond to the surface; its class is unchecked against measurements", "r²SCAN+rVV10": -0.2, "rev-vdW-DF2": -0.18, "RPBE-D3": -0.19, "HSE06-D3": -0.24, "ωB97M-V": -0.22}, {"member": "SiF4", "note": "0.6 per nm²; no bond to the surface; its class is unchecked against measurements", "r²SCAN+rVV10": -0.32, "rev-vdW-DF2": -0.21, "RPBE-D3": -0.21, "HSE06-D3": -0.27, "ωB97M-V": -0.29}, {"member": "SiCl4", "note": "0.6 per nm²; no bond to the surface; its class is unchecked against measurements", "r²SCAN+rVV10": -0.37, "rev-vdW-DF2": -0.3, "RPBE-D3": -0.33, "HSE06-D3": -0.43, "ωB97M-V": -0.39}, {"member": "SiMe4", "note": "0.6 per nm²; no bond to the surface; its class is unchecked against measurements", "r²SCAN+rVV10": -0.36, "rev-vdW-DF2": -0.3, "RPBE-D3": -0.35, "HSE06-D3": -0.39, "ωB97M-V": -0.37}, {"member": "Si(OEt)4", "note": "0.6 per nm²; no bond to the surface; its class is unchecked against measurements", "r²SCAN+rVV10": -0.73, "rev-vdW-DF2": -0.57, "RPBE-D3": -0.58, "HSE06-D3": -0.71, "ωB97M-V": -0.77}], "agreement": {"margin": 0.05, "all methods": {"on_each_member's_sign": {"agree": 5, "disagree": 0}, "on_each_pair's_order": {"agree": 6, "disagree": 0, "too_close_to_tell": 4}}, "rev-vdW-DF2 against r²SCAN+rVV10": {"on_each_member's_sign": {"agree": 5, "disagree": 0}, "on_each_pair's_order": {"agree": 6, "disagree": 0, "too_close_to_tell": 4}, "mean_difference": 0.084, "mean_absolute_difference_as_percent_of_the_mean_size": 21.2, "mean_absolute_difference_in_changes_between_members_as_percent_of_their_mean_size": 29.7}, "RPBE-D3 against r²SCAN+rVV10": {"on_each_member's_sign": {"agree": 5, "disagree": 0}, "on_each_pair's_order": {"agree": 6, "disagree": 0, "too_close_to_tell": 4}, "mean_difference": 0.064, "mean_absolute_difference_as_percent_of_the_mean_size": 16.2, "mean_absolute_difference_in_changes_between_members_as_percent_of_their_mean_size": 34.2}, "HSE06-D3 against r²SCAN+rVV10": {"on_each_member's_sign": {"agree": 5, "disagree": 0}, "on_each_pair's_order": {"agree": 6, "disagree": 0, "too_close_to_tell": 4}, "mean_difference": -0.012, "mean_absolute_difference_as_percent_of_the_mean_size": 10.1, "mean_absolute_difference_in_changes_between_members_as_percent_of_their_mean_size": 25.2}, "ωB97M-V against r²SCAN+rVV10": {"on_each_member's_sign": {"agree": 5, "disagree": 0}, "on_each_pair's_order": {"agree": 7, "disagree": 0, "too_close_to_tell": 3}, "mean_difference": -0.012, "mean_absolute_difference_as_percent_of_the_mean_size": 6.1, "mean_absolute_difference_in_changes_between_members_as_percent_of_their_mean_size": 13.5}}}]}